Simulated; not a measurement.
{"property": "local vibrational modes of a defect", "host": "monoclinic HfO₂", "formula": "HfO2", "defect": "N on a site of O paired with Sr on a site of Hf", "symbol": "N_O–Sr_Hf", "charge": "+3", "space_group_of_the_host": "P2_1/c", "series": ["Local modes of N on a site of O paired with another defect, in monoclinic HfO₂", "Local modes of N_O–Sr_Hf in monoclinic HfO₂, by charge", "Local modes of N_O–Sr_Hf(+3) across hosts"], "method": "Every value is calculated by DFT, and not measured, in the plane-wave PAW program VASP 6.6.1, and is in the meta-GGA r²SCAN unless it's under another method's name. The cell has 96 sites, on the lattice of r²SCAN in our DFT code, with one mean-value k-point, a cutoff of 500 eV and the PAW files Hf_sv_GW, N_GW_new, O_GW_new and Sr_sv_GW. Its charge has a uniform background, and its forces no correction for that. Each run began with a rough one in PBEsol, from neutral atoms, whose mismatch in charge can set off a BRMIX warning there. The form and spin that it starts from were the lowest at this charge in HSE06, in a search of many sites, shapes and spins in our DFT code, on an earlier build, in which this charge is stable for some Fermi levels. That leaves out states whose carrier spreads into the host's bands. Such a search misses a lower form in about 4% of cases. r²SCAN relaxed that start, and moved the light atom (N#1) by ±0.02 Å along three axes. The other force constants began as the perfect supercell's in r²SCAN, with guessed springs for new bonds. Those that a local mode needs were then calculated, by further moves along it, until at least 95% of it lay along calculated moves. That analysis is by our own code. To compare methods, the screened hybrid HSE06 and the GGAs PBEsol and RPBE were each set to relax the defect in that cell, and to move it there along the highest of those modes, up to three (only the highest of a degenerate set), allowing for a small change in their shape. All keep that one lattice. Each method's own would change its values. There is no dispersion term, spin–orbit coupling, temperature or zero-point expansion of the lattice.", "lab_check": "For modes of heavier atoms, r²SCAN passed a check against 45 measured lines in semiconductors, with none in an oxide. It found no mode for one. Its harmonic values of the rest were 2.0% off on average and 9% at worst, and its changes between defects in one host were 8% off, with the right sign in 269 of the 270 that were over 3%. HSE06 was about 2% off, and PBEsol and RPBE 3 to 4% too low. Over both H and heavier atoms, 45 isotope shifts were 4.6% off. Most of the measured lines were read in abstracts, reviews and tables, and no mode in a gap of the host's bands was among them.", "known_error": "In 95 defects in oxides, nitrides and other crystals with wide gaps, a cell of about twice this size changed local modes by 0.5% on average and 2.6% at most, but for one that relaxed otherwise. A 2×2×2 k-mesh changed those of about 120 defects by 0.2% on average and 3% at most. Harder PAW files at 950 eV changed 115 defects' modes by 0.5% on average and 7% at most. Moving every atom changed three defects' by at most 0.2%. A mode near a band's edge can count as local in one cell and not in another, and one can be missed if it's weakly localised, above all in a gap, or if it lies mostly on a displaced neighbour. Under 1,000 cm⁻¹ HSE06's values, which come from its forces, are now and then rough. ", "definitions": "A local mode here lies outside the perfect crystal's phonon bands (over 1% above their top, or in a gap and 2.5% clear of them), and has at least 30% of its kinetic energy on the light atoms and their neighbours. The defect's other atoms may have modes of their own, which are given apart, and only where they were calculated and lie over 2% above the bands. The point group is that of the atoms within about 3 Å of the defect, to 0.05 Å. Modes that it makes degenerate are given as one, at their mean, since the cell's shape and its k-points can split them, and can lower the point group too. Wavenumbers are harmonic unless they're called anharmonic, and are for each element's commonest isotope. Whether a mode shows in infrared absorption or Raman scattering isn't calculated. A light atom's force constants and own wavenumbers are with every other atom held, along its three principal axes, and aren't lines of a spectrum. Its quartiles are those of the wavenumbers among which its kinetic energy along that axis is shared once all atoms move. Inside the host's bands these are rough, since they rest mostly on the perfect crystal's force constants, and are no sharp lines. A small v is a vacancy.", "structure_in_r²SCAN": {"shape": "One N lies between the sites, with 2 O at 1.25 to 1.28 Å, 2 Hf at 2.30 to 2.90 Å and 1 Sr at 2.70 Å. One Sr lies 0.86 Å from a 7-fold site of Hf, with 8 O at 2.19 to 3.04 Å and 1 N at 2.70 Å. A 3-fold site of O is empty, 3.04 Å from the N and 1.42 Å from the Sr. Those two atoms are 2.70 Å apart.", "point_group": "C1", "atoms_Å": {"N#1": "0.000 0.000 0.000", "O#2": "0.440 0.172 -1.162", "O#3": "0.245 0.960 0.813", "Hf#4": "-1.337 -0.548 1.793", "Sr#5": "-0.324 2.442 -1.115", "Hf#6": "2.384 -0.960 -1.333"}, "largest_force_left_eV/Å": 0.008}, "electrons_in_r²SCAN": {"net_spin_μB": 0, "least_gap_within_one_spin_at_the_k_point_eV": 1.35, "energies_of_other_net_spins_above_it_unrelaxed_eV": {"2 μB": 1.66}}, "top_of_the_host's_phonon_bands_in_r²SCAN": "820 cm⁻¹, from the force constants of a perfect cell of 144 sites. Those lack the long-range field of the longest longitudinal optical waves, which may lie higher, or in a gap. Without that field a gap among the optical bands can also close, and a mode in it then isn't listed.", "local_modes": [{"r²SCAN_wavenumber_cm⁻¹": 1314, "degeneracy": 1, "lies": "60% above the host's phonon bands", "motion": "It mainly stretches O#2–N#1.", "shares_of_its_kinetic_energy": {"N#1": 0.59, "O#2": 0.37, "O#3": 0.03}, "moves_for_a_longest_of_1": {"N#1": "-0.47 -0.45 0.76", "O#2": "0.29 0.16 -0.66", "O#3": "0.08 0.20 0.07"}, "changes_of_bonds_with_those_moves": {"N#1–O#2": 1.67, "N#1–O#3": 0.15, "N#1–Hf#4": -0.98, "N#1–Sr#5": 0.67, "N#1–Hf#6": 0.59}, "isotopes_in_r²SCAN": [{"change": "¹⁵N in place of ¹⁴N at N#1", "wavenumber_cm⁻¹": 1288, "shift_cm⁻¹": -25.9}, {"change": "¹⁸O in place of ¹⁶O at O#2", "wavenumber_cm⁻¹": 1287, "shift_cm⁻¹": -26.8}], "by_method_cm⁻¹": {"r²SCAN": 1314, "HSE06": 1429, "PBEsol": 1319, "RPBE": 1279}, "methods'_range_as_%_of_their_mean": 11.2}, {"r²SCAN_wavenumber_cm⁻¹": 1173, "degeneracy": 1, "lies": "43% above the host's phonon bands", "motion": "It mainly stretches O#3–N#1.", "shares_of_its_kinetic_energy": {"N#1": 0.59, "O#3": 0.38, "O#2": 0.02}, "moves_for_a_longest_of_1": {"N#1": "-0.20 -0.74 -0.64", "O#2": "0.00 0.07 0.18", "O#3": "0.26 0.59 0.39"}, "changes_of_bonds_with_those_moves": {"N#1–O#2": -0.58, "N#1–O#3": 1.73, "N#1–Hf#4": 0.21, "N#1–Sr#5": 0.39, "N#1–Hf#6": -0.38}, "isotopes_in_r²SCAN": [{"change": "¹⁵N in place of ¹⁴N at N#1", "wavenumber_cm⁻¹": 1150, "shift_cm⁻¹": -23.0}, {"change": "¹⁸O in place of ¹⁶O at O#3", "wavenumber_cm⁻¹": 1148, "shift_cm⁻¹": -24.7}], "by_method_cm⁻¹": {"r²SCAN": 1173, "HSE06": 1323, "PBEsol": 1153, "RPBE": 1115}, "methods'_range_as_%_of_their_mean": 17.5}], "light_atoms_in_r²SCAN": [{"atom": "N#1", "neighbours_Å": {"O#2": 1.254, "O#3": 1.281, "Hf#4": 2.303, "Sr#5": 2.704, "Hf#6": 2.895}, "principal_axes": [{"axis": "0.47 0.46 -0.75", "force_constant_eV/Å²": 58.1, "own_wavenumber_cm⁻¹": 1062, "quartiles_cm⁻¹": [400, 1310, 1310]}, {"axis": "-0.21 -0.77 -0.61", "force_constant_eV/Å²": 44.6, "own_wavenumber_cm⁻¹": 930, "quartiles_cm⁻¹": [330, 1170, 1170]}, {"axis": "0.85 -0.45 0.26", "force_constant_eV/Å²": 9.57, "own_wavenumber_cm⁻¹": 431, "quartiles_cm⁻¹": [350, 430, 480]}]}], "bonds_by_method_Å": {"mean from N#1 to O#2 and O#3": {"r²SCAN": 1.268, "HSE06": 1.247, "PBEsol": 1.273, "RPBE": 1.283}}, "host_crystal": {"primitive_cell_Å": ["5.1136 0.0000 -0.0068", "0.0000 5.1816 0.0000", "-0.8647 0.0000 5.2237"], "supercell_matrices": {"96 sites": [[0, 0, -2], [2, 0, 1], [-1, -2, 0]]}}, "run_times": ["r²SCAN relaxation, force constants and local modes, in VASP, in the small cell (96 atoms): 8,471 s on 16 vCPUs (AMD EPYC).", "HSE06 relaxation and displacements, in VASP, in the small cell (96 atoms): 7,108 s on 32 vCPUs (AMD EPYC).", "PBEsol relaxation and displacements, in VASP, in the small cell (96 atoms): 2,430 s on 16 vCPUs (AMD EPYC).", "RPBE relaxation and displacements, in VASP, in the small cell (96 atoms): 1,257 s on 16 vCPUs (AMD EPYC).", "r²SCAN single point at another spin, in VASP, in the small cell (96 atoms): 252 s on 32 vCPUs (Intel Xeon)."]}